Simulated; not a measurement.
{"material": "R-3m HgIn(01-12) on I-42m Cu₂CdSnTe₄(103)", "family": "metals on semiconductors and insulators", "design": {"substrate": "Cu2CdSnTe4", "film": "HgIn", "fit": 1}, "method": "One abrupt interface between two stoichiometric slabs in vacuum, at 0 K, with the film strained to the substrate. Indices are on the axes of each space group's standard setting. Each crystal was relaxed beforehand in r²SCAN+rVV10 in VASP. The learned potential PET-MAD ranked its faces and endings, and with D3 chose the arrangement, and but for magnetic metals and some other magnets set the film's thinning and inner displacements and each slab's far face, which DFT holds as they are. r²SCAN+rVV10 in our DFT code (PAW, 480 eV, dipole correction) relaxed up to 6 Å on each side of the interface, and the same atoms of each slab alone, for up to three pairs of endings. The values are those of the pair with the highest work of separation less the cost of its two cuts, which is the potential's less what the bare slabs gain in DFT. Band edges are those of the unstrained bulk crystals in HSE06, plus any spin–orbit shift from r²SCAN in VASP, lined up by the atoms' potentials in each slab's middle, and followed to the interface along any field there.", "check_against_measurements": {"summary": "The barriers were compared with published measurements on 249 pairs, whatever face was measured and with a pair's two barriers related by its measured gap, and were 0.45 eV off for electrons and 0.53 for holes (root mean square), with the largest misses on wide gaps. Their differences between two substrates under one metal beat predicting none, though for electrons only narrowly without the gaps of over 5 eV, but those between two metals on one substrate didn't: they were 0.44 eV off against 0.38, though 70% of those measured at 0.2 eV or more had the right sign. The works were compared with those of 62 pairs, mostly from liquid drops on ceramics or glass and then raised by 28% (the median by which the solid metals' calculated surface energies exceed their liquids' measured surface tensions), and were 0.76 J/m² too high on average, most of all on nitrides, SiC and diamond, and their differences were worse than predicting none (1.04 against 0.54 J/m²). The dipole is unchecked. Where two metals' barriers were calculated to differ by 0.65 eV or more, the measured difference was typically a third of that, so a ranking of metals is the calculation's, and may not hold in real contacts. The 25 electron barriers that were calculated at 0.6 eV or less, with 1.5 eV or more for holes, were 0.5 eV too low on average. About a fifth of the library was added after this comparison: most of its magnets, ordered alloys and semimetals, every crystal of over 24 atoms, and those with Pr, Nd or a noble gas. Eleven electron barriers with those metals, seven of them Cr's, were then 0.77 eV off, or 0.43 without Cr on BN, which was 2.2 eV too low. Three more were stopped unfinished.", "properties": {"electron barrier": {"bar": "missed, with an error in a change of substrate of 0.63 eV, against a bar of 0.40 and 1.31 for predicting no change", "least_change_taken_as_resolved": "0.65 eV"}, "hole barrier": {"bar": "missed, with an error in a change of substrate of 0.80 eV, against a bar of 0.40 and 1.71 for predicting no change", "least_change_taken_as_resolved": "0.8 eV"}}, "failed": {"a barrier's change between two metals on one substrate": "an error of 0.44 eV, against a bar of 0.40 and 0.38 for predicting no change", "work of separation": "an error in a change of 1.04 J/m², against a bar of 0.45 and 0.54 for predicting no change"}}, "known_limit": "Against measurements of liquid metals on crystals with a gap, this method's works of separation did worse than predicting no change. They are those of ideal, clean faces, and can be many times the measured ones, above all on diamond, SiC and nitrides. Our DFT code often warns that a k-mesh, which is shifted off Γ, lacks the crystal's symmetry. For 107 bulk crystals with that warning, the HSE06 gaps were within 0.1 eV of VASP's. Its effect on the slabs is untested.", "warnings": ["Spin–orbit coupling may close or invert Cu₂CdSnTe₄'s gap, which these edges don't allow for, so they may be out by a few tenths of an eV.", "Nothing tests how far the two crystals would react in time, or whether this interface could be grown. Other faces, endings or oxygen contents can give very different values."], "caution": "Some of these results are doubtful; see the notes after them.", "substrate": {"formula": "Cu2CdSnTe4", "space_group": "I-42m", "lattice_lengths_A": [6.214, 6.214, 12.35], "face": "(103)", "cells_in_the_ending": 1, "outer_planes_before_relaxing": "Te, Sn at 0.6 Å, CuTe at 1.3 Å, Te at 1.7 Å", "on_the_relaxed_bare_face": "each element's outermost atom lies at a depth of 0.0 Å for Te, 1.2 Å for Sn, 2.1 Å for Cu and 2.2 Å for Cd", "hse06_gap_eV": 0.51, "r2scan_rvv10_gap_without_spin_orbit_coupling_eV": 0.17, "spin_orbit_coupling_included": true, "bare_ionisation_energy_eV": 5.02, "bare_electron_affinity_eV": 4.51}, "film": {"formula": "HgIn", "space_group": "R-3m", "lattice_lengths_A": [3.67, 3.67, 12.975], "face": "(01-12)", "cells_in_the_ending": 1, "outer_planes_before_relaxing": "HgIn, HgIn at 2.9 Å", "on_the_relaxed_bare_face": "each element's outermost atom lies at a depth of 0.0 Å for Hg and 0.3 Å for In", "note": "The lattice lengths are the unstrained crystal's, and the bare levels the strained film's.", "bare_work_function_eV": 4.01}, "fit": "4 cells of HgIn(01-12) on 1 of Cu₂CdSnTe₄(103), with [20-2-1] along [010], in 69.5 Å² and 96 atoms; the film is strained by +2.7% and −4.3% in the plane and +1.4% along its normal", "values": {"electron_barrier_eV": 0.2, "hole_barrier_eV": 0.31, "work_of_separation_J_per_m2": 0.73, "shortest_distance_across_A": 2.64, "interface_dipole_eV": -0.7}, "standard_errors": {}, "definitions": {"electron_barrier_eV": "The substrate's conduction edge less the Fermi level.", "hole_barrier_eV": "The Fermi level less the substrate's valence edge.", "work_of_separation_J_per_m2": "The energy to part the interface into two relaxed slabs, with the film still strained.", "shortest_distance_across_A": "The shortest distance between an atom of the substrate and one of the film.", "interface_dipole_eV": "How far joining raises the film's levels against the substrate's, from where a common vacuum level puts them."}, "search": ["the learned potential PET-MAD, with D3's dispersion, relaxed 64 placings of 2 pairs of endings, and has a work of separation of 0.74 J/m² for this one", "Cu₂CdSnTe₄ ends, before relaxing and in one cell of its face, in Te, Sn at 0.6 Å, CuTe at 1.3 Å, Te at 1.7 Å", "HgIn ends, before relaxing and in one cell of its face, in HgIn, HgIn at 2.9 Å"], "other_endings": ["in the same DFT with Cu₂CdSnTe₄ ending in CuTe, Cd at 0.9 Å, CuTe at 1.6 Å, Te at 2.0 Å, which ranks 0.09 J/m² behind: electron barrier 0.07 eV, hole barrier 0.45 eV, dipole −0.47 eV and work of separation 0.64 J/m², with a bare ionisation energy of 4.92 eV for Cu₂CdSnTe₄ and Hg–Cu nearest across (its joined cell's furthest atom, of In, moved 1.52 Å; less sure, for charge in r²SCAN's own bands, a rearranged joined cell, a rearranged bare slab and a slab that may have changed form)"], "bonding": "shortest distance across 2.64 Å (In–Cu, the film's atom first); contacts within 1.17 times their covalent radii and 0.7 Å of both atoms' shortest: In–Cu 1.4 per nm² at 2.64 Å, In–Te 4.3 per nm² at 2.94–3.08 Å, In–Sn 2.9 per nm² at 3.08–3.12 Å", "structure": {"cell_A": [[6.214, 0.0, 0.0], [-3.107, 11.181, 0.0], [0.0, 0.0, 50.4]], "symbols": "Cu Te Cd Te Cu Te Sn Te Cu Te Cd Te Cu Te Sn Te Cu Te Cd Te Cu Te Sn Te Cu Te Cd Te Cu Te Sn Te Cu Te Cd Te Cu Te Sn Te Cu Te Cd Te Cu Te Sn Te Cu Te Cd Te Cu Te Sn Te Hg In Hg In Hg In Hg In Hg In Hg In Hg In Hg In Hg In Hg In Hg In Hg In Hg In Hg In Hg In Hg In Hg In Hg In Hg In Hg In", "substrate_atoms": 56, "positions_from_the_learned_potential_A": [[3.16, 0.99, 7.53], [1.7, 10.61, 6.65], [0.62, 8.28, 7.89], [2.06, 6.03, 7.3], [0.4, 4.83, 8.64], [1.32, 2.35, 8.37], [-3.02, 11.08, 8.95], [-1.6, 8.73, 9.55], [2.87, 6.76, 9.61], [4.58, 4.82, 10.1], [3.11, 2.44, 10.6], [4.67, 0.18, 11.23], [-0.01, 9.33, 11.49], [1.54, 7.31, 11.74], [-0.0, 5.05, 12.35], [1.54, 2.8, 12.97], [0.0, 0.76, 13.21], [-1.54, 9.92, 13.47], [3.11, 7.64, 14.07], [4.67, 5.37, 14.67], [3.11, 3.35, 14.93], [4.65, 1.3, 15.18], [0.0, 10.23, 15.79], [1.54, 7.98, 16.4], [0.0, 5.94, 16.64], [1.57, 3.92, 16.91], [0.0, 1.64, 17.5], [-1.54, 10.55, 18.1], [3.11, 8.53, 18.36], [-1.57, 6.48, 18.61], [3.11, 4.23, 19.22], [4.65, 1.98, 19.83], [-0.0, 11.12, 20.08], [1.57, 9.1, 20.34], [-0.0, 6.82, 20.93], [1.57, 4.55, 21.53], [-0.0, 2.53, 21.79], [1.54, 0.48, 22.04], [3.11, 9.41, 22.65], [-1.57, 7.16, 23.26], [3.11, 5.12, 23.51], [4.67, 3.09, 23.77], [3.11, 0.82, 24.37], [1.55, 9.73, 24.93], [0.04, 7.67, 25.21], [1.57, 5.65, 25.51], [-0.05, 3.46, 26.12], [1.5, 1.17, 26.68], [3.13, 10.23, 26.87], [-1.53, 8.23, 27.17], [3.08, 6.01, 27.88], [4.79, 3.83, 28.53], [3.28, 1.79, 28.39], [1.5, 10.81, 28.77], [-0.41, 8.84, 29.69], [1.57, 6.74, 30.21], [3.01, 6.76, 43.75], [2.23, 3.97, 43.33], [0.71, 3.4, 40.72], [1.52, 6.2, 40.58], [0.74, 5.51, 37.8], [3.85, 5.51, 37.8], [2.6, 5.37, 34.76], [-0.59, 5.08, 35.09], [4.1, 4.69, 31.92], [0.92, 4.66, 32.3], [1.45, 1.17, 43.75], [-2.43, 9.56, 43.33], [2.26, 8.99, 40.72], [-0.03, 0.61, 40.58], [2.3, 11.1, 37.8], [-0.81, 11.1, 37.8], [-2.26, 10.94, 34.85], [0.82, 10.59, 35.26], [2.85, 0.52, 32.56], [-2.57, 10.84, 30.8], [-0.88, 3.96, 43.75], [4.56, 1.17, 43.33], [3.04, 0.61, 40.72], [3.85, 3.41, 40.58], [3.07, 2.71, 37.8], [-0.04, 2.71, 37.8], [5.27, 2.19, 34.88], [2.22, 2.48, 34.92], [5.31, 2.03, 31.8], [1.93, 2.5, 30.51], [0.68, 9.55, 43.75], [-0.1, 6.76, 43.33], [-1.62, 6.2, 40.72], [-0.81, 9.0, 40.58], [-1.59, 8.3, 37.8], [1.52, 8.3, 37.8], [0.32, 7.75, 34.39], [3.56, 8.08, 35.05], [1.83, 9.54, 32.6], [4.07, 7.62, 31.97]], "relaxed_positions_A": [[3.16, 0.99, 7.53], [1.7, 10.61, 6.65], [0.62, 8.28, 7.89], [2.06, 6.03, 7.3], [0.4, 4.83, 8.64], [1.32, 2.35, 8.37], [-3.02, 11.08, 8.95], [-1.6, 8.73, 9.55], [2.87, 6.76, 9.61], [4.58, 4.82, 10.1], [3.11, 2.44, 10.6], [4.67, 0.18, 11.23], [-0.01, 9.33, 11.49], [1.54, 7.31, 11.74], [0.0, 5.05, 12.35], [1.54, 2.8, 12.97], [0.0, 0.76, 13.21], [-1.54, 9.92, 13.47], [3.11, 7.64, 14.07], [4.67, 5.37, 14.67], [3.11, 3.35, 14.93], [4.65, 1.3, 15.18], [0.0, 10.23, 15.79], [1.54, 7.98, 16.4], [0.0, 5.94, 16.64], [1.57, 3.92, 16.91], [0.0, 1.64, 17.5], [-1.54, 10.55, 18.1], [3.11, 8.53, 18.36], [-1.57, 6.48, 18.61], [3.11, 4.23, 19.22], [4.65, 1.98, 19.83], [0.0, 11.12, 20.08], [1.57, 9.1, 20.34], [0.0, 6.82, 20.93], [1.57, 4.55, 21.53], [0.0, 2.53, 21.79], [1.54, 0.48, 22.04], [3.11, 9.41, 22.65], [-1.57, 7.16, 23.26], [3.11, 5.12, 23.51], [4.67, 3.09, 23.77], [3.11, 0.82, 24.37], [1.55, 9.73, 24.94], [0.03, 7.69, 25.21], [1.56, 5.66, 25.48], [-0.04, 3.46, 26.1], [1.5, 1.18, 26.68], [3.13, 10.24, 26.88], [-1.5, 8.26, 27.18], [3.14, 6.01, 27.79], [4.81, 3.84, 28.53], [3.3, 1.81, 28.35], [1.48, 10.83, 28.76], [-0.37, 8.84, 29.72], [1.66, 6.74, 30.13], [2.71, 6.86, 43.76], [1.93, 4.07, 43.34], [0.4, 3.5, 40.73], [1.22, 6.3, 40.59], [0.44, 5.61, 37.81], [3.55, 5.61, 37.81], [2.5, 5.32, 34.87], [-0.66, 5.08, 35.03], [4.01, 4.56, 32.05], [0.88, 4.76, 32.25], [1.15, 1.27, 43.76], [-2.73, 9.66, 43.34], [1.96, 9.09, 40.73], [-0.33, 0.71, 40.59], [1.99, 11.2, 37.81], [-1.11, 11.2, 37.81], [-2.34, 10.88, 34.88], [0.76, 10.61, 35.24], [2.95, 0.5, 32.57], [-2.54, 10.83, 30.73], [-1.18, 4.06, 43.76], [4.26, 1.27, 43.34], [2.73, 0.71, 40.73], [3.55, 3.51, 40.59], [2.77, 2.82, 37.81], [-0.34, 2.82, 37.81], [5.18, 2.19, 34.89], [2.12, 2.42, 34.91], [5.49, 2.04, 31.83], [2.08, 2.48, 30.59], [0.37, 9.65, 43.76], [-0.4, 6.86, 43.34], [-1.93, 6.3, 40.73], [-1.11, 9.1, 40.59], [-1.89, 8.41, 37.81], [1.22, 8.41, 37.81], [0.53, 7.74, 34.65], [3.76, 7.98, 34.94], [1.87, 9.49, 32.57], [4.08, 7.52, 31.88]], "largest_force_eV_per_A": 0.042}, "notes_on_the_results": {"warnings": ["The joined cell has rearranged, moving an atom of In in HgIn by 2.7 Å, and another search could end elsewhere.", "The crystals have begun to react or mix, and the values include that. These atoms have lost at least half of their shortest bonds to their own crystal, and are bonded to the other: 1 In of HgIn (from Hg to Sn)."]}, "run_times": ["structure search with the learned potential PET-MAD and D3 (96 atoms): 299 s on 16 vCPUs (AMD EPYC).", "r²SCAN+rVV10 potentials and edges of a bulk crystal in our DFT code (8 atoms): 8 s on 16 vCPUs (AMD EPYC).", "HSE06 band edges of a bulk crystal in our DFT code (8 atoms): 22 s on 16 vCPUs (Intel Xeon).", "r²SCAN+rVV10 relaxation of a slab in our DFT code, 5 runs (40 to 96 atoms): 83 to 422 s each on 16 vCPUs (AMD EPYC).", "r²SCAN+rVV10 single point of a slab in our DFT code, 5 runs (40 to 96 atoms): 51 to 537 s each on 16 vCPUs (AMD EPYC)."]}